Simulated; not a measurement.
{"subject": "Segregation of Ag to the Σ3 (112)[1-10] symmetric tilt boundary of Cu (fcc)", "series": ["Guests at the Σ3 (112)[1-10] symmetric tilt boundary of Cu (fcc), in which the guest changes", "Ag at the grain boundaries of Cu (fcc), in which the boundary changes", "Ag at the Σ3 (112)[1-10] symmetric tilt boundary of fcc metals, in which the host changes"], "method": "Plane-wave PAW r²SCAN, at a cutoff of 450 eV, with no spin–orbit coupling, zero-point energy or entropy. The periodic cell has 232 sites and one guest for every 0.63 nm² of the boundary, 8.0 Å from its images. Its size is fixed, and its second boundary, whose atoms are held, is 21.3 Å away. The learned potential PET-MAD proposed forms at the boundary from 25 starts. r²SCAN relaxed 7 of those forms, mostly the likeliest to be lowest. The perfect crystal, in a cell of 108 sites, was searched likewise. The starts had the guest both on sites and in holes, and an atom that it replaces goes to the perfect crystal. A guest beside a vacancy wasn't tried, and a large one may lie lower there. Relaxations ran to 0.015 eV/Å, looser than the program's default, on 6 k-points with a Gaussian smearing of 0.25 eV. Each energy is a single point on 21 k-points, at a smearing of 0.15 eV, with a search for lower electronic states, extrapolated to no smearing. In those the program solves a few k-points and interpolates to the rest, which isn't its default, and the search's trials take a coarser mesh. The other cells' meshes are about as dense. The other methods are such single points on r²SCAN's lowest structures, scaled to their own volume of Cu: PBEsol (360 eV, lengths × 0.9964) and RPBE (360 eV, lengths × 1.0269). Neighbours are an element's atoms up to 1.25 times as far as its nearest. A segregation energy is a form's energy less that of the guest's lowest form in the perfect crystal, so a negative one means that the boundary binds it. Whether the guest would dissolve or precipitate isn't tested.", "known_errors": "In our tests on 14 cases in metals, twice the area moved the lowest segregation energy by 0.04 eV on average (6% of the mean size, and at most 0.20 eV), and the change in the work of separation by 0.05 eV on average (5% of the mean size, and at most 0.39 eV). Harder searches on other potentials found a form over 0.05 eV lower, in the bulk or at the boundary, in none of 40 random cases, and on the faces in 1 of 40.", "lab_check": "This sort missed its lab check, of segregation energies in metals. Differences between guests' enthalpies in one metal were off by 0.43 eV, or 139% of their measured size. The median of three of our higher-energy boundaries stood for a polycrystal. Ours is the lowest site's energy at 0 K, while a measurement is made hot, and averages over many sites.", "clean_boundary": {"method": "r²SCAN", "crystal": "fcc", "sigma": 3, "disorientation_deg": 60.0, "energy_J_m2": 0.657, "excess_volume_A": 0.1, "work_of_separation_J_m2": 2.94, "roomiest_hole_radius_A": 1.91, "roomiest_hole_radius_in_the_bulk_A": 1.79, "repeat_in_coincidence_cells": 1, "found_by": "A search of 1,000 trials on interatomic potentials, ranked by the learned PET-MAD, varied the grains' slide, the boundary's number of atoms and its repeat, at the crystal's composition. r²SCAN relaxed the lowest candidates, and this is the lowest of those that ended soundly, or the simplest that ties with it."}, "in_the_perfect_crystal": [{"form": "in place of Cu", "r²SCAN": {"site_without_the_guest": {"neighbours": "12 Cu at a mean 2.53 Å", "Voronoi_volume_A3": 11.4}, "guest_to_neighbours_A": {"Cu": [2.59, 2.59, 2.59, 2.59, 2.59, 2.59, 2.59, 2.59, 2.59, 2.59, 2.59, 2.59]}, "guest_Voronoi_volume_A3": 12.3, "largest_move_of_the_host_A": 0.06, "guest_Bader_charge_e": -0.17}}], "at_the_boundary": [{"form": "in place of Cu, 0.9 Å from the plane", "such_places_per_nm2": 6.39, "r²SCAN": {"site_without_the_guest": {"neighbours": "12 Cu at a mean 2.58 Å", "Voronoi_volume_A3": 12.0}, "guest_to_neighbours_A": {"Cu": [2.54, 2.56, 2.56, 2.59, 2.59, 2.6, 2.61, 2.66, 2.81, 2.81, 2.92, 2.92, 2.98]}, "guest_Voronoi_volume_A3": 13.4, "largest_move_of_the_host_A": 0.25, "guest_Bader_charge_e": -0.11, "segregation_energy_eV": -0.27}}, {"form": "in place of Cu, 1.6 Å from the plane (the roomiest site)", "such_places_per_nm2": 6.39, "r²SCAN": {"site_without_the_guest": {"neighbours": "13 Cu at a mean 2.60 Å", "Voronoi_volume_A3": 12.1}, "guest_to_neighbours_A": {"Cu": [2.58, 2.58, 2.59, 2.59, 2.61, 2.61, 2.65, 2.65, 2.7, 2.7, 2.71, 2.82, 2.82]}, "guest_Voronoi_volume_A3": 12.9, "largest_move_of_the_host_A": 0.14, "guest_Bader_charge_e": -0.15, "segregation_energy_eV": -0.25}}, {"form": "in place of Cu, 3.2 Å from the plane", "such_places_per_nm2": 6.39, "r²SCAN": {"site_without_the_guest": {"neighbours": "13 Cu at a mean 2.61 Å", "Voronoi_volume_A3": 12.0}, "guest_to_neighbours_A": {"Cu": [2.54, 2.54, 2.54, 2.59, 2.59, 2.61, 2.61, 2.74, 2.75, 2.78, 2.78, 2.84, 2.87]}, "guest_Voronoi_volume_A3": 13.0, "largest_move_of_the_host_A": 0.16, "guest_Bader_charge_e": -0.13, "segregation_energy_eV": -0.24}}, {"form": "in place of Cu, on the plane", "such_places_per_nm2": 6.39, "r²SCAN": {"site_without_the_guest": {"neighbours": "11 Cu at a mean 2.51 Å", "Voronoi_volume_A3": 11.7}, "guest_to_neighbours_A": {"Cu": [2.52, 2.58, 2.59, 2.59, 2.59, 2.59, 2.6, 2.6, 2.62, 2.62, 2.69]}, "guest_Voronoi_volume_A3": 13.0, "largest_move_of_the_host_A": 0.31, "guest_Bader_charge_e": -0.14, "segregation_energy_eV": -0.12}}, {"form": "in place of Cu, 2.5 Å from the plane", "such_places_per_nm2": 6.39, "r²SCAN": {"site_without_the_guest": {"neighbours": "11 Cu at a mean 2.51 Å", "Voronoi_volume_A3": 11.7}, "guest_to_neighbours_A": {"Cu": [2.49, 2.55, 2.55, 2.6, 2.6, 2.61, 2.61, 2.61, 2.61, 2.63, 2.63]}, "guest_Voronoi_volume_A3": 12.9, "largest_move_of_the_host_A": 0.16, "guest_Bader_charge_e": -0.15, "segregation_energy_eV": -0.09}}, {"form": "in place of Cu, 1.1 Å from the plane", "such_places_per_nm2": 6.39, "r²SCAN": {"site_without_the_guest": {"neighbours": "11 Cu at a mean 2.50 Å", "Voronoi_volume_A3": 11.6}, "guest_to_neighbours_A": {"Cu": [2.54, 2.54, 2.55, 2.55, 2.57, 2.59, 2.59, 2.59, 2.59, 2.62, 2.63]}, "guest_Voronoi_volume_A3": 12.7, "largest_move_of_the_host_A": 0.22, "guest_Bader_charge_e": -0.17, "segregation_energy_eV": -0.02}}, {"form": "in place of Cu, 0.9 Å from the plane (the tightest site)", "such_places_per_nm2": 6.39, "r²SCAN": {"site_without_the_guest": {"neighbours": "12 Cu at a mean 2.51 Å", "Voronoi_volume_A3": 11.0}, "guest_to_neighbours_A": {"Cu": [2.52, 2.52, 2.53, 2.54, 2.55, 2.55, 2.57, 2.57, 2.58, 2.58, 2.6, 2.78]}, "guest_Voronoi_volume_A3": 12.0, "largest_move_of_the_host_A": 0.31, "guest_Bader_charge_e": -0.2, "segregation_energy_eV": 0.22}}], "lowest_form": {"segregation_energy_eV": {"r²SCAN": -0.27, "PBEsol": -0.24, "RPBE": -0.23}, "agreement": "The methods agree on the sign. In r²SCAN, PBEsol and RPBE the boundary binds the guest. They span 0.04 eV, or 15% of the largest."}, "cohesion": {"method": "The cell is parted at the weakest cut that was found for the clean boundary (others may be as weak) by 13 Å of vacuum, with a dipole correction, and relaxed. The change in the work of separation is the guest's energy on the faces less that in its lowest form at the boundary (Rice and Wang's measure), so a positive one strengthens it and a negative one embrittles it. This is ideal brittle parting, with no plasticity, and it matters only as far as the guest gathers there. r²SCAN relaxed 4 of the potential's forms on the faces.", "lab_check": "This sort passed its lab check, of the sign of a guest's effect on cohesion in metals. Most of those measurements are loose, and the size of the change is unchecked.", "with_the_guest_in_its_lowest_form_on_or_just_under_either_face": {"form": "in place of Cu, 0.3 Å beyond the outermost plane of a face", "r²SCAN": {"site_without_the_guest": {"neighbours": "7 Cu at a mean 2.48 Å"}, "guest_off_that_site_A": 0.34, "guest_to_neighbours_A": {"Cu": [2.61, 2.62, 2.62, 2.66, 2.66, 2.67, 2.68]}, "largest_move_of_the_host_A": 0.11, "guest_Bader_charge_e": -0.08, "change_in_work_function_eV": -0.08, "segregation_energy_eV": -0.76}, "change_in_work_of_separation_eV_per_guest": {"r²SCAN": -0.49, "PBEsol": -0.45, "RPBE": -0.44}, "at_this_coverage": {"r²SCAN": {"J_m2": -0.13, "percent_of_the_clean_work": -4.3}}, "agreement": "The methods agree on the sign. In r²SCAN, PBEsol and RPBE it lowers the work of separation of the boundary. They span 0.05 eV, or 10% of the largest."}, "with_the_guest_left_where_that_cut_finds_it": {"form": "in place of Cu, 1.0 Å beneath the outermost plane of a face, though open to the vacuum", "r²SCAN": {"site_without_the_guest": {"neighbours": "10 Cu at a mean 2.53 Å", "Voronoi_volume_A3": 14.7}, "guest_off_that_site_A": 0.31, "guest_to_neighbours_A": {"Cu": [2.52, 2.56, 2.56, 2.6, 2.6, 2.65, 2.65, 2.73, 2.8, 2.8]}, "largest_move_of_the_host_A": 0.24, "guest_Bader_charge_e": -0.14, "change_in_work_function_eV": 0.01, "segregation_energy_eV": -0.44}, "change_in_work_of_separation_eV_per_guest": {"r²SCAN": -0.17, "PBEsol": -0.17, "RPBE": -0.15}, "at_this_coverage": {"r²SCAN": {"J_m2": -0.04, "percent_of_the_clean_work": -1.5}}, "agreement": "The methods agree on the sign. In r²SCAN, PBEsol and RPBE it lowers the work of this parting, which isn't the easiest. They span 0.02 eV, or 12% of the largest."}}, "structure": {"about": "The lowest form at the boundary, relaxed in r²SCAN, in Å, from the guest outwards. The boundary is normal to z.", "cell": [[5.057, 6.193, 0.0], [-5.057, 6.193, 0.0], [0.0, 0.0, 42.538]], "atoms": "Ag 0.00 0.00 0.00; Cu 0.00 2.27 -1.14; Cu -1.29 -2.21 -0.10; Cu 1.29 -2.20 -0.10; Cu -2.59 -0.05 0.15; Cu 2.59 -0.05 0.15; Cu -1.29 1.95 1.16; Cu 1.29 1.95 1.16; Cu 0.00 -1.63 -2.10; Cu -1.27 -0.16 2.50; Cu 1.27 -0.16 2.50; Cu -1.25 0.54 -2.58; Cu 1.26 0.54 -2.58; Cu 0.00 -2.24 1.97; Cu -2.51 2.12 -1.06; Cu 2.51 2.12 -1.06; Cu -2.52 -1.55 -2.06; Cu 2.53 -1.55 -2.06; Cu 0.00 1.86 3.33; Cu -2.52 -2.22 1.98; Cu 2.52 -2.22 1.98; Cu 0.00 -4.07 -1.08; Cu -1.26 4.06 -0.09; Cu 1.26 4.06 -0.09; Cu 0.00 2.59 -3.50; Cu 0.00 3.96 1.98; Cu -3.79 -0.17 2.49; Cu 3.80 -0.17 2.49; Cu -2.53 1.86 3.34; Cu 2.54 1.86 3.34; Cu -3.78 0.54 -2.56; Cu 3.79 0.54 -2.56; Cu -1.26 -4.30 1.15; Cu 1.26 -4.30 1.15; Cu -1.26 -1.53 -4.20; Cu 1.27 -1.53 -4.20; Cu 0.00 -0.21 4.73; Cu -1.26 -2.27 4.10; Cu 1.26 -2.27 4.10; Cu 0.00 0.53 -4.85; Cu -2.53 2.59 -3.46; Cu 2.53 2.59 -3.45; Cu 0.00 -3.63 -3.48; Cu 0.00 4.66 -2.07; Cu -2.53 -0.21 4.73; Cu 2.54 -0.21 4.73; Cu 0.00 -4.34 3.34; Cu -2.52 0.53 -4.83; Cu 2.53 0.53 -4.83; Cu -1.26 3.92 4.10; Cu 1.27 3.92 4.10; Cu -3.78 -1.53 -4.19; Cu 3.79 -1.53 -4.19; Cu -1.26 1.83 5.51; Cu 1.27 1.83 5.51; Cu 0.00 6.16 0.12; Cu -1.27 2.59 -5.64; Cu 1.27 2.59 -5.64; Cu 0.01 -1.53 -6.36; Cu 0.01 -2.30 6.25; Cu -1.26 -3.60 -5.64; Cu 1.27 -3.60 -5.64; Cu -2.52 -1.53 -6.36; Cu 2.53 -1.53 -6.36; Cu -1.26 -0.24 6.94; Cu 1.27 -0.24 6.94; Cu -2.52 -2.30 6.25; Cu 2.53 -2.30 6.25; Cu -1.26 -4.36 5.52; Cu 1.27 -4.36 5.52; Cu -1.26 0.53 -7.05; Cu 1.27 0.53 -7.05; Cu 0.01 3.90 6.25; Cu 0.00 -5.67 -4.84; Cu 0.00 5.98 4.73; Cu 0.01 4.66 -6.35; Cu 0.01 1.81 7.69; Cu -3.79 -0.24 6.94; Cu 3.80 -0.24 6.94; Cu -3.79 0.53 -7.05; Cu 3.80 0.53 -7.05; Cu 0.01 2.60 -7.82; Cu -2.52 1.81 7.69; Cu 2.54 1.81 7.69; Cu 0.01 -3.60 -7.82; Cu -2.52 2.60 -7.82; Cu 2.54 2.60 -7.82; Cu -1.26 -1.53 -8.53; Cu 1.27 -1.53 -8.53; Cu -1.26 -2.32 8.42; Cu 1.27 -2.32 8.42; Cu 0.01 -4.38 7.70; Cu 0.01 -0.27 9.13; Cu 0.01 0.54 -9.25; Cu -1.26 3.87 8.42; Cu 1.27 3.87 8.42; Cu -3.79 -1.53 -8.53; Cu 3.80 -1.53 -8.53; Cu -2.52 -0.27 9.13; Cu 2.54 -0.27 9.13; Cu -2.52 0.54 -9.25; Cu 2.54 0.54 -9.25; Cu -1.25 1.79 9.88; Cu 1.27 1.79 9.88; Cu -1.26 2.60 -10.00; Cu 1.27 2.60 -10.00; Cu -1.25 -3.59 -10.00; Cu 1.27 -3.59 -10.00; Cu 0.01 -1.52 -10.71; Cu 0.01 -5.66 -9.25; Cu 0.01 -2.35 10.60; Cu -1.26 -4.40 9.88; Cu 0.01 5.93 9.13; Cu 1.27 -4.40 9.88; Cu -2.52 -1.52 -10.71; Cu 2.54 -1.52 -10.71; Cu -2.52 -2.35 10.60; Cu 2.54 -2.35 10.60; Cu 0.01 3.85 10.60; Cu -1.25 -0.29 11.32; Cu 1.28 -0.29 11.32; Cu -1.25 0.54 -11.44; Cu 1.28 0.54 -11.44; Cu 0.01 4.67 -10.71; Cu -3.78 -0.29 11.32; Cu 3.80 -0.29 11.32; Cu -3.78 0.54 -11.44; Cu 3.80 0.54 -11.44; Cu 0.01 1.77 12.07; Cu -2.52 1.77 12.07; Cu 2.54 1.77 12.07; Cu 0.01 2.61 -12.19; Cu 0.01 -3.59 -12.19; Cu -2.52 2.61 -12.19; Cu 2.54 2.61 -12.19; Cu 0.01 -4.43 12.07; Cu -1.25 -1.52 -12.89; Cu 1.28 -1.52 -12.89; Cu -1.25 -2.37 12.78; Cu 1.28 -2.37 12.78; Cu -1.25 3.82 12.78; Cu 1.28 3.82 12.78; Cu 0.01 -0.31 13.49; Cu -3.78 -1.52 -12.89; Cu 3.80 -1.52 -12.89; Cu 0.01 0.55 -13.63; Cu -2.52 -0.31 13.49; Cu 2.54 -0.31 13.49; Cu -2.52 0.55 -13.63; Cu 2.54 0.55 -13.63; Cu -1.25 1.74 14.27; Cu 1.28 1.74 14.27; Cu -1.25 2.61 -14.40; Cu 1.28 2.61 -14.40; Cu 0.01 5.88 13.49; Cu 0.01 -5.65 -13.63; Cu -1.25 -3.59 -14.40; Cu 1.28 -3.59 -14.40; Cu -1.25 -4.45 14.27; Cu 1.28 -4.45 14.27; Cu 0.02 -1.52 -15.05; Cu 0.01 -2.40 14.95; Cu -2.51 -1.52 -15.05; Cu 2.54 -1.52 -15.05; Cu -2.51 -2.40 14.95; Cu 2.54 -2.40 14.95; Cu 0.01 3.79 14.95; Cu -1.25 -0.34 15.66; Cu 1.28 -0.34 15.66; Cu 0.02 4.67 -15.05; Cu -1.25 0.55 -15.81; Cu 1.28 0.55 -15.81; Cu -3.78 -0.34 15.66; Cu 3.81 -0.34 15.66; Cu -3.78 0.55 -15.81; Cu 3.81 0.55 -15.81; Cu 0.02 1.71 16.49; Cu -2.51 1.71 16.49; Cu 2.54 1.71 16.49; Cu 0.02 2.59 -16.64; Cu 0.02 -3.60 -16.64; Cu -2.51 2.59 -16.64; Cu 2.54 2.59 -16.64; Cu 0.02 -4.48 16.49; Cu -1.25 -1.54 -17.18; Cu 1.28 -1.54 -17.18; Cu -1.25 -2.43 17.11; Cu 1.28 -2.43 17.11; Cu -1.25 3.76 17.11; Cu 1.28 3.76 17.11; Cu -3.78 -1.54 -17.18; Cu 0.02 -0.36 17.81; Cu -1.25 4.66 -17.18; Cu -2.51 -0.36 17.81; Cu 2.55 -0.36 17.81; Cu 0.02 0.53 -17.99; Cu -2.51 0.53 -17.99; Cu 2.55 0.53 -17.99; Cu 0.02 5.83 17.81; Cu 0.02 -5.67 -17.99; Cu -1.25 1.65 18.78; Cu 1.28 1.65 18.78; Cu -1.25 2.50 -18.95; Cu 1.28 2.50 -18.95; Cu 0.02 -1.61 -19.25; Cu -1.25 -3.69 -18.95; Cu 1.28 -3.69 -18.95; Cu -1.25 -4.54 18.78; Cu 1.28 -4.54 18.78; Cu 0.02 -2.41 19.22; Cu -2.51 -1.61 -19.25; Cu 2.55 -1.61 -19.25; Cu -2.51 -2.41 19.22; Cu 2.54 -2.41 19.22; Cu 0.02 3.78 19.22; Cu 0.02 4.58 -19.25; Cu 0.02 -0.05 20.20; Cu -1.25 0.34 -20.18; Cu 1.28 0.34 -20.18; Cu -2.51 -0.05 20.20; Cu 2.54 -0.05 20.20; Cu -3.77 0.34 -20.18; Cu 3.81 0.34 -20.18; Cu 0.02 6.14 20.20; Cu 0.02 2.17 21.21; Cu -1.25 -1.92 21.26; Cu 1.28 -1.92 21.26; Cu -2.51 2.17 21.21; Cu 2.54 2.17 21.21; Cu 0.02 -4.02 21.21; Cu -1.25 4.28 21.26; Cu 1.28 4.28 21.26"}, "run_times": ["relaxations with the learned potential PET-MAD, which propose the guest's sites, 3 runs (108 to 232 atoms): 132 to 593 s each on 16 vCPUs (AMD EPYC).", "r²SCAN relaxation, 4 runs (108 to 109 atoms): 87 to 290 s each on 8 vCPUs (AMD EPYC).", "r²SCAN single point, with a search for lower electronic states, in the DFT code (108 atoms): 354 s on 16 vCPUs (AMD EPYC).", "r²SCAN single point, with a search for lower electronic states, in the DFT code, 11 runs (108 to 233 atoms): 40 to 165 s each on one H200.", "PBEsol stresses of the perfect crystal, for its lattice, in the DFT code (1 atoms): 4 s on 16 vCPUs (AMD EPYC).", "PBEsol single point, with a search for lower electronic states, in the DFT code, 2 runs (108 atoms): 292 to 319 s each on 8 vCPUs (AMD EPYC).", "RPBE stresses of the perfect crystal, for its lattice, in the DFT code (1 atoms): 5 s on 16 vCPUs (AMD EPYC).", "RPBE single point, with a search for lower electronic states, in the DFT code, 2 runs (108 atoms): 348 to 466 s each on 8 vCPUs (AMD EPYC).", "r²SCAN relaxation (232 atoms): 412 s on 16 vCPUs (AMD EPYC).", "r²SCAN relaxation, 9 runs (232 atoms): 13 to 24 s each on one H200.", "r²SCAN relaxation (232 atoms): 21 s on one H100.", "r²SCAN single point, with a search for lower electronic states, in the DFT code, 2 runs (232 atoms): 111 to 121 s each on one H100.", "PBEsol single point, with a search for lower electronic states, in the DFT code, 4 runs (232 atoms): 39 to 54 s each on one H200.", "RPBE single point, with a search for lower electronic states, in the DFT code (232 atoms): 48 s on one H100.", "RPBE single point, with a search for lower electronic states, in the DFT code, 4 runs (232 atoms): 42 to 62 s each on one H200.", "r²SCAN relaxation, 4 runs (232 to 233 atoms): 323 to 525 s each on 32 vCPUs (AMD EPYC).", "PBEsol single point, with a search for lower electronic states, in the DFT code (232 atoms): 60 s on one H100."]}